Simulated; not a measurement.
{"material": "P6₃/mmc Hf₂S(0001) on Ia-3 Y₂O₃(110)", "family": "metals on semiconductors and insulators", "design": {"substrate": "Y2O3", "film": "Hf2S", "fit": 1}, "method": "One abrupt interface between two stoichiometric slabs in vacuum, at 0 K, with the film strained to the substrate. Indices are on the axes of each space group's standard setting. Each crystal was relaxed beforehand in r²SCAN+rVV10 in VASP. The learned potential PET-MAD ranked its faces and endings, and with D3 chose the arrangement, and but for magnetic metals and some other magnets set the film's thinning and inner displacements and each slab's far face, which DFT holds as they are. r²SCAN+rVV10 in our DFT code (PAW, 480 eV, dipole correction) relaxed up to 6 Å on each side of the interface, and the same atoms of each slab alone, for up to three pairs of endings. The values are those of the pair with the highest work of separation less the cost of its two cuts, which is the potential's less what the bare slabs gain in DFT. Band edges are those of the unstrained bulk crystals in HSE06, plus any spin–orbit shift from r²SCAN in VASP, lined up by the atoms' potentials in each slab's middle, and followed to the interface along any field there.", "check_against_measurements": {"summary": "The barriers were compared with published measurements on 249 pairs, whatever face was measured and with a pair's two barriers related by its measured gap, and were 0.45 eV off for electrons and 0.53 for holes (root mean square), with the largest misses on wide gaps. Their differences between two substrates under one metal beat predicting none, though for electrons only narrowly without the gaps of over 5 eV, but those between two metals on one substrate didn't: they were 0.44 eV off against 0.38, though 70% of those measured at 0.2 eV or more had the right sign. The works were compared with those of 62 pairs, mostly from liquid drops on ceramics or glass and then raised by 28% (the median by which the solid metals' calculated surface energies exceed their liquids' measured surface tensions), and were 0.76 J/m² too high on average, most of all on nitrides, SiC and diamond, and their differences were worse than predicting none (1.04 against 0.54 J/m²). The dipole is unchecked. Where two metals' barriers were calculated to differ by 0.65 eV or more, the measured difference was typically a third of that, so a ranking of metals is the calculation's, and may not hold in real contacts. The 25 electron barriers that were calculated at 0.6 eV or less, with 1.5 eV or more for holes, were 0.5 eV too low on average. About a fifth of the library was added after this comparison: most of its magnets, ordered alloys and semimetals, every crystal of over 24 atoms, and those with Pr, Nd or a noble gas. Eleven electron barriers with those metals, seven of them Cr's, were then 0.77 eV off, or 0.43 without Cr on BN, which was 2.2 eV too low. Three more were stopped unfinished.", "properties": {"electron barrier": {"bar": "missed, with an error in a change of substrate of 0.63 eV, against a bar of 0.40 and 1.31 for predicting no change", "least_change_taken_as_resolved": "0.65 eV"}, "hole barrier": {"bar": "missed, with an error in a change of substrate of 0.80 eV, against a bar of 0.40 and 1.71 for predicting no change", "least_change_taken_as_resolved": "0.8 eV"}}, "failed": {"a barrier's change between two metals on one substrate": "an error of 0.44 eV, against a bar of 0.40 and 0.38 for predicting no change", "work of separation": "an error in a change of 1.04 J/m², against a bar of 0.45 and 0.54 for predicting no change"}}, "known_limit": "Against measurements of liquid metals on crystals with a gap, this method's works of separation did worse than predicting no change. They are those of ideal, clean faces, and can be many times the measured ones, above all on diamond, SiC and nitrides.", "warnings": ["Only those faces of Y₂O₃ that have small cells were tried, so it may have one of lower energy.", "Nothing tests how far the two crystals would react in time, or whether this interface could be grown. Other faces, endings or oxygen contents can give very different values."], "caution": "Some of these results are doubtful; see the notes after them.", "substrate": {"formula": "Y2O3", "space_group": "Ia-3", "lattice_lengths_A": [10.585, 10.585, 10.585], "face": "(110)", "cells_in_the_ending": 1, "outer_planes_before_relaxing": "YO₃, Y₃O₂ at 0.4 Å, O at 0.6 Å, Y₃O₃ at 2.1 Å", "on_the_relaxed_bare_face": "each element's outermost atom lies at a depth of 0.0 Å for O and 0.2 Å for Y", "hse06_gap_eV": 5.68, "r2scan_rvv10_gap_without_spin_orbit_coupling_eV": 4.61, "spin_orbit_coupling_included": true, "bare_ionisation_energy_eV": 6.1, "bare_electron_affinity_eV": 0.42}, "film": {"formula": "Hf2S", "space_group": "P6_3/mmc", "lattice_lengths_A": [3.366, 3.366, 11.71], "face": "(0001)", "cells_in_the_ending": 1, "outer_planes_before_relaxing": "Hf, Hf at 2.3 Å", "on_the_relaxed_bare_face": "each element's outermost atom lies at a depth of 0.0 Å for Hf and 4.1 Å for S", "note": "The lattice lengths are the unstrained crystal's, and the bare levels the strained film's.", "bare_work_function_eV": 4.46}, "fit": "16 cells of Hf₂S(0001) on 2 of Y₂O₃(110), with [5-4-10] along [1-1-1], in 158.5 Å² and 296 atoms; the film is strained by +3.2% and −2.2% in the plane and −0.4% along its normal", "values": {"electron_barrier_eV": 0.88, "hole_barrier_eV": 4.8, "work_of_separation_J_per_m2": 1.76, "shortest_distance_across_A": 2.03, "interface_dipole_eV": 3.16}, "standard_errors": {"work_of_separation_J_per_m2": 0.05, "electron_barrier_eV": 0.01, "hole_barrier_eV": 0.01, "interface_dipole_eV": 0.08}, "definitions": {"electron_barrier_eV": "The substrate's conduction edge less the Fermi level.", "hole_barrier_eV": "The Fermi level less the substrate's valence edge.", "work_of_separation_J_per_m2": "The energy to part the interface into two relaxed slabs, with the film still strained.", "shortest_distance_across_A": "The shortest distance between an atom of the substrate and one of the film.", "interface_dipole_eV": "How far joining raises the film's levels against the substrate's, from where a common vacuum level puts them.", "standard_errors": "Rough allowances for tied endings, a field in a slab, charge in r²SCAN's bands or a semimetal's gap on the k-mesh. They aren't statistical, and leave out the method's own error."}, "search": ["the learned potential PET-MAD, with D3's dispersion, relaxed 64 placings of 4 pairs of endings, and has a work of separation of 1.86 J/m² for this one", "Y₂O₃ ends, before relaxing and in one cell of its face, in YO₃, Y₃O₂ at 0.4 Å, O at 0.6 Å, Y₃O₃ at 2.1 Å", "Hf₂S ends, before relaxing and in one cell of its face, in Hf, Hf at 2.3 Å"], "other_endings": ["in the same DFT with Y₂O₃ ending in Y₃O₃, YO₃ at 0.4 Å, YO₃ at 1.9 Å, Y₃O₂ at 2.2 Å, which ranks 0.09 J/m² behind: electron barrier 0.89 eV, hole barrier 4.79 eV, dipole +3.32 eV and work of separation 1.67 J/m², with a bare ionisation energy of 5.93 eV for Y₂O₃ and Hf–O nearest across (its joined cell's furthest atom, of O, moved 1.20 Å; less sure, for a rearranged joined cell and the start of a reaction or of mixing)", "in the same DFT with Y₂O₃ ending in Y₃O₃, YO₃ at 0.4 Å, YO₃ at 1.9 Å, Y₃O₂ at 2.2 Å and Hf₂S ending in S, Hf at 1.8 Å, which ranks 1.10 J/m² behind: electron barrier 4.27 eV, hole barrier 1.41 eV, dipole +1.46 eV and work of separation 0.64 J/m², with a bare ionisation energy of 5.93 eV for Y₂O₃, a bare work function of 5.98 eV for Hf₂S and S–O nearest across (its joined cell's furthest atom, of O, moved 1.02 Å; less sure, for the start of a reaction or of mixing)", "another pair of endings ties with the first, in this ranking or in the potential's alone, so its values could have come first"], "bonding": "shortest distance across 2.03 Å (Hf–O, the film's atom first); contacts within 1.17 times their covalent radii and 0.7 Å of both atoms' shortest: Hf–O 8.8 per nm² at 2.03–2.51 Å, Hf–Y 3.8 per nm² at 2.91–3.59 Å", "structure": {"cell_A": [[9.167, 0.0, 0.0], [3.056, 17.286, 0.0], [0.0, 0.0, 43.2]], "symbols": "Y O O O Y Y O O O Y O Y O O Y Y O O Y O Y O O O Y Y O O O Y O Y O O Y Y O O Y O Y O O O Y Y O O O Y O Y O O Y Y O O Y O Y O O O Y Y O O O Y O Y O O Y Y O O Y O Y O O O Y Y O O O Y O Y O O Y Y O O Y O Y O O O Y Y O O O Y O Y O O Y Y O O Y O Y O O O Y Y O O O Y O Y O O Y Y O O Y O Y O O O Y Y O O O Y O Y O O Y Y O O Y O Y O O O Y Y O O O Y O Y O O Y Y O O Y O Y O O O Y Y O O O Y O Y O O Y Y O O Y O S Hf Hf S Hf Hf S Hf Hf S Hf Hf S Hf Hf S Hf Hf S Hf Hf S Hf Hf S Hf Hf S Hf Hf S Hf Hf S Hf Hf S Hf Hf S Hf Hf S Hf Hf S Hf Hf S Hf Hf S Hf Hf S Hf Hf S Hf Hf S Hf Hf S Hf Hf S Hf Hf S Hf Hf S Hf Hf S Hf Hf S Hf Hf S Hf Hf S Hf Hf S Hf Hf S Hf Hf S Hf Hf", "substrate_atoms": 200, "positions_from_the_learned_potential_A": [[1.74, 5.12, 7.02], [5.42, 8.01, 6.98], [5.15, 0.82, 6.97], [3.93, 5.14, 7.06], [4.38, 2.93, 7.22], [7.41, 7.26, 7.23], [6.49, 3.27, 7.37], [2.05, 3.07, 7.3], [8.74, 5.52, 7.18], [7.31, 1.18, 7.39], [8.41, 8.55, 8.6], [4.39, 6.61, 8.6], [2.04, 6.4, 8.73], [8.68, 2.27, 8.88], [7.67, 4.28, 8.85], [7.61, 17.27, 8.91], [6.6, 6.33, 9.0], [4.02, 2.17, 9.24], [1.69, 2.01, 9.2], [6.79, 0.09, 9.25], [7.84, 7.4, 10.61], [6.59, 3.25, 10.66], [4.07, 5.61, 10.64], [8.69, 5.26, 10.74], [1.73, 5.68, 10.84], [7.82, 1.37, 10.82], [2.05, 3.47, 10.91], [10.0, 7.84, 10.99], [0.85, 0.79, 11.0], [4.4, 3.39, 11.06], [3.92, 8.64, 12.37], [7.44, 4.46, 12.45], [6.84, 6.71, 12.46], [3.78, 1.84, 12.61], [4.58, 6.48, 12.69], [1.53, 2.16, 12.69], [8.44, 2.48, 12.77], [2.33, 6.25, 12.93], [1.73, 8.5, 12.94], [5.25, 4.33, 13.01], [7.84, 0.94, 14.32], [2.19, 3.52, 14.4], [8.31, 5.12, 14.41], [0.99, 0.85, 14.48], [7.44, 7.28, 14.56], [4.38, 2.96, 14.56], [9.64, 7.7, 14.65], [5.12, 7.38, 14.72], [5.64, 1.08, 14.73], [1.33, 5.54, 14.81], [5.38, 4.23, 16.12], [1.33, 2.3, 16.19], [8.17, 2.12, 16.2], [2.58, 6.62, 16.35], [4.58, 0.0, 16.44], [7.64, 4.32, 16.44], [3.53, 2.02, 16.52], [7.11, 6.52, 16.67], [4.78, 6.34, 16.68], [9.89, 4.41, 16.75], [4.78, 3.1, 18.06], [9.64, 7.56, 18.14], [0.99, 1.27, 18.15], [5.64, 0.94, 18.22], [7.84, 1.36, 18.31], [1.73, 5.68, 18.31], [5.12, 7.79, 18.39], [6.97, 3.52, 18.46], [3.92, 5.13, 18.47], [7.44, 7.7, 18.55], [0.84, 4.32, 19.88], [4.4, 0.14, 19.9], [3.8, 2.36, 19.96], [6.83, 6.19, 20.16], [1.53, 2.18, 20.14], [4.59, 6.47, 20.12], [2.35, 6.83, 20.23], [8.45, 1.9, 20.4], [7.82, 4.18, 20.39], [2.2, 0.01, 20.61], [1.73, 5.27, 21.76], [5.18, 7.83, 22.02], [5.26, 0.76, 21.9], [4.09, 5.1, 21.87], [4.42, 2.92, 22.04], [7.44, 7.3, 22.11], [6.6, 3.36, 22.13], [2.16, 3.07, 22.16], [8.69, 5.44, 22.23], [7.48, 1.18, 22.26], [8.46, 8.74, 23.4], [4.36, 6.42, 23.56], [2.25, 6.78, 23.25], [8.83, 2.32, 23.46], [7.78, 4.23, 23.82], [7.58, 17.19, 23.8], [6.55, 6.24, 24.07], [4.01, 1.99, 24.2], [1.71, 1.99, 23.97], [6.86, 0.02, 24.22], [7.85, 13.77, 7.02], [11.53, 16.65, 6.98], [2.1, 9.47, 6.97], [10.04, 13.78, 7.06], [10.49, 11.57, 7.22], [4.36, 15.91, 7.23], [3.44, 11.91, 7.37], [8.16, 11.71, 7.3], [5.68, 14.17, 7.18], [4.25, 9.83, 7.39], [5.35, 17.19, 8.6], [10.51, 15.25, 8.6], [8.15, 15.05, 8.73], [5.62, 10.91, 8.88], [4.61, 12.93, 8.85], [10.67, 8.62, 8.91], [3.55, 14.97, 9.0], [10.13, 10.82, 9.24], [7.8, 10.66, 9.2], [3.74, 8.74, 9.25], [4.78, 16.05, 10.61], [3.54, 11.89, 10.66], [10.18, 14.25, 10.64], [5.64, 13.9, 10.74], [7.84, 14.32, 10.84], [4.76, 10.01, 10.82], [8.16, 12.11, 10.91], [6.95, 16.48, 10.99], [6.96, 9.43, 11.0], [10.51, 12.04, 11.06], [10.03, 17.28, 12.37], [4.38, 13.1, 12.45], [3.78, 15.36, 12.46], [9.89, 10.48, 12.61], [10.69, 15.12, 12.69], [7.64, 10.8, 12.69], [5.38, 11.13, 12.77], [8.44, 14.89, 12.93], [7.84, 17.15, 12.94], [11.36, 12.97, 13.01], [4.78, 9.58, 14.32], [8.31, 12.16, 14.4], [5.25, 13.77, 14.41], [7.11, 9.5, 14.48], [4.38, 15.92, 14.56], [10.5, 11.6, 14.56], [6.58, 16.35, 14.65], [11.23, 16.02, 14.72], [2.58, 9.72, 14.73], [7.44, 14.18, 14.81], [2.33, 12.87, 16.12], [7.44, 10.94, 16.19], [5.12, 10.76, 16.2], [8.69, 15.27, 16.35], [10.69, 8.64, 16.44], [4.58, 12.96, 16.44], [9.64, 10.66, 16.52], [4.05, 15.17, 16.67], [10.89, 14.98, 16.68], [6.84, 13.05, 16.75], [10.89, 11.74, 18.06], [6.58, 16.21, 18.14], [7.11, 9.91, 18.15], [2.58, 9.58, 18.22], [4.78, 10.0, 18.31], [7.84, 14.33, 18.31], [11.23, 16.43, 18.39], [3.92, 12.16, 18.46], [10.03, 13.77, 18.47], [4.38, 16.35, 18.55], [6.96, 12.98, 19.95], [10.49, 8.76, 19.93], [9.91, 11.05, 19.97], [3.78, 14.83, 20.14], [7.64, 10.79, 20.14], [10.68, 15.14, 20.15], [8.42, 15.44, 20.32], [5.38, 10.57, 20.47], [4.78, 12.85, 20.39], [8.3, 8.66, 20.5], [7.79, 13.92, 21.87], [11.4, 16.38, 21.99], [2.16, 9.58, 22.04], [10.11, 13.85, 21.96], [10.51, 11.68, 21.94], [4.39, 15.96, 22.07], [3.55, 12.06, 22.13], [8.25, 11.73, 22.21], [5.57, 14.08, 22.32], [4.35, 9.87, 22.26], [5.24, 17.01, 23.94], [10.45, 15.19, 23.69], [8.19, 15.07, 23.92], [5.46, 10.71, 23.97], [4.53, 12.91, 23.94], [10.55, 8.55, 23.88], [3.35, 14.91, 24.58], [9.63, 10.48, 25.26], [7.65, 10.65, 23.99], [3.37, 9.3, 25.13], [4.45, 6.33, 36.23], [6.38, 6.68, 34.7], [5.07, 8.12, 32.3], [4.32, 6.34, 30.56], [5.06, 8.1, 28.73], [6.46, 6.64, 26.1], [7.12, 8.49, 36.23], [9.05, 8.84, 34.7], [7.74, 10.28, 32.3], [6.96, 8.5, 30.54], [7.59, 10.33, 28.75], [8.81, 8.85, 26.57], [10.37, 7.41, 36.23], [3.13, 7.76, 34.7], [1.82, 9.2, 32.3], [10.19, 7.41, 30.58], [1.72, 9.17, 28.8], [3.11, 7.68, 26.57], [6.55, 11.73, 36.23], [8.48, 12.08, 34.7], [7.17, 13.52, 32.3], [6.4, 11.73, 30.55], [7.3, 13.56, 28.88], [8.73, 12.15, 26.59], [9.79, 10.65, 36.23], [2.56, 11.0, 34.7], [10.41, 12.44, 32.3], [9.63, 10.63, 30.54], [10.5, 12.39, 28.85], [2.34, 10.82, 26.32], [3.87, 9.57, 36.23], [5.81, 9.92, 34.7], [4.49, 11.36, 32.3], [3.74, 9.54, 30.51], [4.41, 11.31, 28.74], [5.37, 9.84, 26.09], [5.97, 14.97, 36.23], [7.91, 15.32, 34.7], [6.59, 16.76, 32.3], [5.9, 15.01, 30.5], [6.65, 16.8, 28.46], [7.87, 14.91, 26.04], [9.22, 13.89, 36.23], [11.15, 14.24, 34.7], [9.84, 15.68, 32.3], [9.18, 13.9, 30.55], [9.88, 15.61, 28.58], [11.55, 13.89, 26.45], [3.3, 12.81, 36.23], [5.23, 13.16, 34.7], [3.92, 14.6, 32.3], [3.23, 12.81, 30.55], [4.03, 14.62, 28.77], [5.6, 13.02, 26.73], [8.65, 17.13, 36.23], [7.53, 0.2, 34.7], [6.21, 1.64, 32.3], [8.52, 17.07, 30.44], [6.22, 1.64, 28.82], [7.18, 0.43, 26.18], [11.89, 16.05, 36.23], [4.66, 16.41, 34.7], [0.29, 0.56, 32.3], [11.78, 16.04, 30.46], [0.26, 0.52, 28.63], [4.69, 16.08, 25.84], [5.02, 3.08, 36.23], [6.95, 3.44, 34.7], [5.64, 4.88, 32.3], [4.91, 3.07, 30.57], [5.58, 4.9, 28.82], [7.15, 3.54, 26.79], [8.27, 2.0, 36.23], [1.03, 2.36, 34.7], [8.89, 3.8, 32.3], [8.16, 1.94, 30.55], [8.92, 3.86, 29.02], [0.96, 2.65, 26.73], [2.35, 0.92, 36.23], [4.28, 1.28, 34.7], [2.97, 2.72, 32.3], [2.24, 0.85, 30.45], [2.98, 2.75, 28.87], [4.45, 2.01, 26.26], [7.69, 5.25, 36.23], [9.63, 5.6, 34.7], [8.31, 7.04, 32.3], [7.52, 5.26, 30.6], [8.21, 7.01, 28.83], [9.62, 5.71, 26.56], [1.77, 4.17, 36.23], [3.71, 4.52, 34.7], [2.39, 5.96, 32.3], [1.67, 4.15, 30.63], [2.34, 5.96, 28.92], [3.51, 4.71, 26.58]], "relaxed_positions_A": [[1.74, 5.12, 7.02], [5.42, 8.01, 6.98], [5.15, 0.82, 6.97], [3.93, 5.14, 7.06], [4.38, 2.93, 7.22], [7.41, 7.26, 7.23], [6.49, 3.27, 7.37], [2.05, 3.07, 7.3], [8.74, 5.52, 7.18], [7.31, 1.18, 7.39], [8.41, 8.55, 8.6], [4.39, 6.61, 8.6], [2.04, 6.4, 8.73], [8.68, 2.27, 8.88], [7.67, 4.28, 8.85], [7.61, 17.27, 8.91], [6.6, 6.33, 9.0], [4.02, 2.17, 9.24], [1.69, 2.01, 9.2], [6.79, 0.09, 9.25], [7.84, 7.4, 10.61], [6.59, 3.25, 10.66], [4.07, 5.61, 10.64], [8.69, 5.26, 10.74], [1.73, 5.68, 10.84], [7.82, 1.37, 10.82], [2.05, 3.47, 10.91], [10.0, 7.84, 10.99], [0.85, 0.79, 11.0], [4.4, 3.39, 11.06], [3.92, 8.64, 12.37], [7.44, 4.46, 12.45], [6.84, 6.71, 12.46], [3.78, 1.84, 12.61], [4.58, 6.48, 12.69], [1.53, 2.16, 12.69], [8.44, 2.48, 12.77], [2.33, 6.25, 12.93], [1.73, 8.5, 12.94], [5.25, 4.33, 13.01], [7.84, 0.94, 14.32], [2.19, 3.52, 14.4], [8.31, 5.12, 14.41], [0.99, 0.85, 14.48], [7.44, 7.28, 14.56], [4.38, 2.96, 14.56], [9.64, 7.7, 14.65], [5.12, 7.38, 14.72], [5.64, 1.08, 14.73], [1.33, 5.54, 14.81], [5.38, 4.23, 16.12], [1.33, 2.3, 16.19], [8.17, 2.12, 16.2], [2.58, 6.62, 16.35], [4.58, 0.0, 16.44], [7.64, 4.32, 16.44], [3.53, 2.02, 16.52], [7.11, 6.52, 16.67], [4.78, 6.34, 16.68], [9.89, 4.41, 16.75], [4.78, 3.1, 18.06], [9.64, 7.56, 18.14], [0.99, 1.27, 18.15], [5.64, 0.94, 18.22], [7.84, 1.36, 18.31], [1.73, 5.68, 18.31], [5.12, 7.79, 18.39], [6.97, 3.52, 18.46], [3.92, 5.13, 18.47], [7.44, 7.7, 18.55], [0.87, 4.31, 19.86], [4.37, 0.14, 19.92], [3.79, 2.36, 19.94], [6.84, 6.18, 20.12], [1.52, 2.17, 20.19], [4.59, 6.48, 20.16], [2.34, 6.82, 20.21], [8.42, 1.89, 20.35], [7.83, 4.18, 20.41], [2.18, -0.01, 20.59], [1.75, 5.27, 21.8], [5.2, 7.82, 22.0], [5.21, 0.75, 21.89], [4.1, 5.09, 21.85], [4.43, 2.91, 22.1], [7.46, 7.3, 22.11], [6.59, 3.37, 22.08], [2.19, 3.05, 22.15], [8.72, 5.45, 22.18], [7.45, 1.19, 22.26], [8.55, 8.79, 23.24], [4.42, 6.39, 23.57], [2.34, 6.82, 23.21], [8.89, 2.39, 23.22], [7.81, 4.23, 23.81], [7.53, 17.16, 23.79], [6.63, 6.31, 24.04], [3.97, 1.96, 24.21], [1.67, 1.98, 23.95], [6.84, 0.06, 24.22], [7.85, 13.77, 7.02], [11.53, 16.65, 6.98], [2.1, 9.47, 6.97], [10.04, 13.78, 7.06], [10.49, 11.57, 7.22], [4.36, 15.91, 7.23], [3.44, 11.91, 7.37], [8.16, 11.71, 7.3], [5.68, 14.17, 7.18], [4.25, 9.83, 7.39], [5.35, 17.19, 8.6], [10.51, 15.25, 8.6], [8.15, 15.05, 8.73], [5.62, 10.91, 8.88], [4.61, 12.93, 8.85], [10.67, 8.62, 8.91], [3.55, 14.97, 9.0], [10.13, 10.82, 9.24], [7.8, 10.66, 9.2], [3.74, 8.74, 9.25], [4.78, 16.05, 10.61], [3.54, 11.89, 10.66], [10.18, 14.25, 10.64], [5.64, 13.9, 10.74], [7.84, 14.32, 10.84], [4.76, 10.01, 10.82], [8.16, 12.11, 10.91], [6.95, 16.48, 10.99], [6.96, 9.43, 11.0], [10.51, 12.04, 11.06], [10.03, 17.28, 12.37], [4.38, 13.1, 12.45], [3.78, 15.36, 12.46], [9.89, 10.48, 12.61], [10.69, 15.12, 12.69], [7.64, 10.8, 12.69], [5.38, 11.13, 12.77], [8.44, 14.89, 12.93], [7.84, 17.15, 12.94], [11.36, 12.97, 13.01], [4.78, 9.58, 14.32], [8.31, 12.16, 14.4], [5.25, 13.77, 14.41], [7.11, 9.5, 14.48], [4.38, 15.92, 14.56], [10.5, 11.6, 14.56], [6.58, 16.35, 14.65], [11.23, 16.02, 14.72], [2.58, 9.72, 14.73], [7.44, 14.18, 14.81], [2.33, 12.87, 16.12], [7.44, 10.94, 16.19], [5.12, 10.76, 16.2], [8.69, 15.27, 16.35], [10.69, 8.64, 16.44], [4.58, 12.96, 16.44], [9.64, 10.66, 16.52], [4.05, 15.17, 16.67], [10.89, 14.98, 16.68], [6.84, 13.05, 16.75], [10.89, 11.74, 18.06], [6.58, 16.21, 18.14], [7.11, 9.91, 18.15], [2.58, 9.58, 18.22], [4.78, 10.0, 18.31], [7.84, 14.33, 18.31], [11.23, 16.43, 18.39], [3.92, 12.16, 18.46], [10.03, 13.77, 18.47], [4.38, 16.35, 18.55], [6.98, 12.97, 19.9], [10.49, 8.77, 19.96], [9.92, 11.06, 19.96], [3.77, 14.82, 20.11], [7.66, 10.79, 20.16], [10.67, 15.15, 20.17], [8.41, 15.44, 20.3], [5.39, 10.56, 20.45], [4.8, 12.86, 20.39], [8.3, 8.65, 20.44], [7.8, 13.9, 21.9], [11.37, 16.4, 21.95], [2.19, 9.59, 21.99], [10.11, 13.86, 21.92], [10.54, 11.72, 22.0], [4.35, 15.93, 22.11], [3.57, 12.06, 22.08], [8.23, 11.71, 22.19], [5.59, 14.08, 22.24], [4.37, 9.87, 22.26], [5.22, 17.01, 23.89], [10.45, 15.21, 23.7], [8.2, 15.07, 23.87], [5.5, 10.72, 23.95], [4.56, 12.91, 23.9], [10.59, 8.58, 23.86], [3.41, 14.95, 24.4], [9.64, 10.41, 25.29], [7.69, 10.62, 24.0], [3.4, 9.33, 25.11], [4.46, 6.32, 36.21], [6.39, 6.68, 34.68], [5.08, 8.12, 32.28], [4.34, 6.34, 30.57], [5.08, 8.08, 28.75], [6.56, 6.65, 26.09], [7.13, 8.48, 36.21], [9.07, 8.84, 34.68], [7.75, 10.28, 32.28], [6.98, 8.49, 30.53], [7.59, 10.3, 28.73], [8.9, 8.82, 26.58], [10.38, 7.4, 36.21], [3.15, 7.76, 34.68], [1.83, 9.2, 32.28], [10.22, 7.41, 30.57], [1.76, 9.19, 28.81], [3.08, 7.7, 26.58], [6.56, 11.73, 36.21], [8.49, 12.08, 34.68], [7.18, 13.52, 32.28], [6.42, 11.71, 30.54], [7.29, 13.55, 28.85], [8.71, 12.13, 26.57], [9.81, 10.64, 36.21], [2.57, 11.0, 34.68], [10.43, 12.44, 32.28], [9.65, 10.64, 30.54], [10.5, 12.4, 28.83], [2.37, 10.86, 26.3], [3.89, 9.56, 36.21], [5.82, 9.92, 34.68], [4.51, 11.36, 32.28], [3.76, 9.54, 30.52], [4.43, 11.27, 28.75], [5.35, 9.79, 26.09], [5.99, 14.97, 36.21], [7.92, 15.32, 34.68], [6.61, 16.76, 32.28], [5.91, 15.02, 30.48], [6.63, 16.81, 28.45], [7.84, 14.89, 26.03], [9.23, 13.89, 36.21], [11.17, 14.24, 34.68], [9.85, 15.68, 32.28], [9.18, 13.92, 30.52], [9.88, 15.64, 28.55], [11.5, 13.91, 26.41], [3.31, 12.81, 36.21], [5.25, 13.16, 34.68], [3.93, 14.6, 32.28], [3.23, 12.8, 30.53], [4.03, 14.61, 28.74], [5.52, 12.99, 26.7], [8.66, 17.13, 36.21], [7.54, 0.2, 34.68], [6.22, 1.64, 32.28], [8.54, 17.08, 30.41], [6.26, 1.65, 28.8], [7.35, 0.47, 26.14], [11.91, 16.05, 36.21], [4.67, 16.4, 34.68], [0.3, 0.56, 32.28], [11.8, 16.03, 30.45], [0.29, 0.5, 28.67], [4.61, 16.07, 25.8], [5.03, 3.08, 36.21], [6.97, 3.44, 34.68], [5.65, 4.88, 32.28], [4.91, 3.06, 30.55], [5.62, 4.93, 28.86], [7.11, 3.61, 26.75], [8.28, 2.0, 36.21], [1.04, 2.36, 34.68], [8.9, 3.8, 32.28], [8.17, 1.94, 30.55], [8.92, 3.85, 28.99], [0.85, 2.57, 26.69], [2.36, 0.92, 36.21], [4.29, 1.28, 34.68], [2.98, 2.72, 32.28], [2.27, 0.87, 30.44], [2.99, 2.75, 28.79], [4.48, 1.9, 26.23], [7.71, 5.24, 36.21], [9.64, 5.6, 34.68], [8.33, 7.04, 32.28], [7.54, 5.26, 30.61], [8.24, 7.0, 28.84], [9.64, 5.62, 26.56], [1.79, 4.16, 36.21], [3.72, 4.52, 34.68], [2.4, 5.96, 32.28], [1.7, 4.14, 30.61], [2.36, 5.96, 28.89], [3.7, 4.72, 26.57]], "largest_force_eV_per_A": 0.079}, "notes_on_the_results": {"warnings": ["The slab of Y₂O₃ carries a field, by which its levels are put 0.20 eV lower at the interface than in its middle. The values are less sure for that.", "The joined cell has rearranged, moving an atom of O in Y₂O₃ by 1.3 Å, and another search could end elsewhere.", "The crystals have begun to react or mix, and the values include that. These atoms have lost at least half of their shortest bonds to their own crystal, and are bonded to the other: 1 O of Y₂O₃ (from Y to Hf)."]}, "run_times": ["structure search with the learned potential PET-MAD and D3 (296 atoms): 761 s on 16 vCPUs (AMD EPYC).", "r²SCAN+rVV10 potentials and edges of a bulk crystal in our DFT code (40 atoms): 9 s on 16 vCPUs (AMD EPYC).", "HSE06 band edges of a bulk crystal in our DFT code (40 atoms): 12 s on 60 vCPUs (AMD EPYC).", "r²SCAN+rVV10 relaxation of a slab in our DFT code, 6 runs (96 to 296 atoms): 50 to 3,870 s each on 16 vCPUs (AMD EPYC, Intel Xeon).", "r²SCAN+rVV10 single point of a slab in our DFT code, 3 runs (296 atoms): 528 to 767 s each on 60 vCPUs (Intel Xeon).", "r²SCAN+rVV10 single point of a slab in our DFT code, 4 runs (96 to 200 atoms): 128 to 217 s each on 16 vCPUs (AMD EPYC, Intel Xeon).", "r²SCAN+rVV10 relaxation of a slab in our DFT code, 2 runs (296 atoms): 896 to 4,008 s each on 60 vCPUs (AMD EPYC, Intel Xeon).", "r²SCAN+rVV10 relaxation of a slab in our DFT code, with no result as it stopped with an error, 4 runs: 588 to 2,939 s each on 16 vCPUs (AMD EPYC)."]}